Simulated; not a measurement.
{"film": "amorphous In–Ga–Zn oxide (In:Ga:Zn = 1:1:4)", "defect": "one H in an oxygen vacancy", "series": "Single H atoms in oxygen vacancies in amorphous In–Ga–Zn oxide (In:Ga:Zn = 1:1:4), from site to site", "method": "Plane-wave PAW DFT in our DFT code, at the one k-point (¼, ¼, ¼) and at the film's own fixed lattice. r²SCAN found the structures, with the middle of a smooth cutoff at 330 eV in the searches and then at 540 eV. HSE06, DD-PBE0 and HISS are single points at those structures, at 510 eV. DD-PBE0 has 1/ε∞ = 0.272 of exact exchange, by the film's calculated ε∞, and HISS is a double range-separated hybrid. An even number of electrons was relaxed without spin, and then tested for a lower magnetic state in r²SCAN, but in the hybrids only at saddles with a narrow gap. \"HSE06, relaxed\" is no single point, but has each structure converged again in HSE06. At each charge DFT relaxed starting structures about the site, and for a full shell that stayed there a learned potential proposed more. The lowest form at the site was taken, which needn't be the lowest in the cell. Where hops were searched, it then settled, step by step, into any lower minimum that it reaches with its electrons kept, either over less than 0.2 eV or, if that minimum is no hop away, by a way no higher than its lowest hop. Values are for the settled form unless they say otherwise. Only forms with the H on metal were searched, and a hydroxyl beside trapped electrons may lie lower. Further electrons count as the defect's if a metal within 4.2 Å of the H has a good share of them, so their trap may be a new bond beside it. Some starts at −1 moved metals or an O by 1 to 3 Å to make room for one, and how fast such a form arises is unknown. The learned potential followed up only the first round of those starts, and only where that gave a new or lower form. A hop moves an O or H by over 1.5 Å to another site, or changes what an H is bonded to. It keeps any trapped electrons at every minimum and saddle on its way, and in r²SCAN has a barrier back of at least 0.15 eV. Its barrier is r²SCAN's highest saddle over the start, with no zero-point energy or correction for images. Where it has several, those within 0.1 eV of that one were tested too, and some lower ones, as where its prefactor is large. Its rate adds the waiting time over any of them that lengthens the wait by a quarter or more in some method. An untested one may still be the slowest. A rate is along that one way, and counts no time in any minimum but the start. A hop's end may fall further. A single hop may be undone, so these aren't the activation energies of diffusion. Climbing-image nudged elastic bands (NEBs) ran towards the likeliest neighbouring minima. A saddle was sought at each hump, and any that converged was relaxed down both sides, until saddles, or NEBs with no hump, joined the two ends, or a few rounds had run. The lowest hops found are given, with each sort of end in turn. Rates are from harmonic transition-state theory with quantum modes and no thermal expansion, times Skodje and Truhlar's tunnelling factor for a parabolic barrier. A prefactor is one saddle's rate divided by exp(−barrier/kT), so it includes the zero-point energy, which the barrier leaves out. Every method's rate has r²SCAN's prefactor, in which any other mode within 15 cm⁻¹ of zero counts as 15. The modes are the whole cell's, at the lower cutoff. Structures and charges are r²SCAN's. In, Ga and Zn count as bonded to O within 2.65, 2.35 and 2.5 Å, and to H within 2.45, 2.2 and 2.25. A bond to O is broken or made if it passes that by 0.15 Å on both sides. Coordinates are in Å from the O, the vacant site, the H or the middle of two H.", "film's_making": "The film is modelled by 6 cubic, periodic and stoichiometric cells of 156 atoms, with no surface and no hydrogen of their own. A learned potential cooled each from a melt, at 10 K/ps from 1,900 to 700 K, at no pressure. 2 more of this film's cells were dropped for beginning to crystallise. r²SCAN relaxed the cells to zero pressure, though a cube keeps a shear stress of about 1 GPa, and aged them: it put a vacancy (neutral, and +2) or a proton at each O, or a hydride beside each metal atom, relaxed, undid that and relaxed again, and kept any form that was over 0.04 eV lower with no O–O or metal–metal bond. A wider search can still find lower ones. A sputtered or ALD film isn't made so, and its structure may differ.", "known_errors": "At 34 sites r²SCAN's search was repeated with twice the effort and another seed. Of their 50 lowest barriers, 37 stayed within 0.05 eV. The rest moved by a median of 24%, and three several-fold, mostly as the defect began in another form. At the full cutoff and with opposite finite differences, 12 hops' r²SCAN prefactors moved by 0.08 of a decade (root mean square; 20%), but the harmonic approximation itself wasn't tested. Converged again in cells eight times as large, in r²SCAN at the lower cutoff, 61 barriers moved by 0.10 eV (root mean square; 12% of their mean), and most where the defect rearranges the film widely. Nine more had saddles whose filled level lay over r²SCAN's conduction edge or within 0.3 eV of it, and at least four of those ionised. Even with their electrons kept at the defect, the nine fell by 25% on average (17% in HSE06 at those structures), and two by over 75%. At the same structures, 31 r²SCAN barriers differed in VASP by 0.05 eV (root mean square; 6%). Against the RPA at the same structures, 36 barriers of defects with H were on average 12% lower in r²SCAN, and 7 to 8% in HSE06 and DD-PBE0, while HISS's scattered by 12%. For 24 of bare vacancies, the root mean square difference was 5% in HSE06 and DD-PBE0, 10% in r²SCAN and 14% in HISS.", "lab_check": "We found no measured barrier or rate that is known to be this defect's, so these values are unchecked. Models of films' anneals and transistors' drift that were built on like calculations have missed their tests against measurements.", "cell": {"atoms": "In12 Ga12 Zn48 O84", "side_Å": 12.52, "film's_density_g/cm³": 5.7}, "site": "cell 4, site 125 (InZn3), an O that was chosen at random, apart from its cell's others", "charges": [{"charge": "+1", "start": {"vacant_O_site_in_the_perfect_film": {"its_metals_(and_how_many_O_each_has)": "Zn at 1.88 Å (4 O), Zn at 1.94 Å (4 O), Zn at 2.07 Å (4 O), In at 2.13 Å (5 O)", "Bader_charge_e": -1.29, "electron's_potential_energy_over_the_mean_at_O_eV": 0.18}, "hydrogen_is": "H on metal", "hydrogen": [{"nearest_O_Å": 2.733, "its_metals": "Zn at 1.69 Å (3 O), Zn at 1.77 Å (3 O), In at 2.34 Å (4 O)", "Bader_charge_e": -0.47}]}, "search": "36 relaxations at neighbouring places, 22 NEBs and 27 saddles", "ionising": "It can give electrons to the conduction band, as it becomes a hydroxyl. In r²SCAN the lowest such way found has its top 1.93 eV over the start. That is only an upper bound, and has no rate, since the band lies well over its true edge at this k-point.", "hops": [{"hop": "from H on metal to a hydroxyl", "saddles_on_the_way": 1, "H_moves_Å": [2.62], "film's_change": {"furthest_move": "Zn by 0.66 Å", "move_over_0.5_Å": "2 Zn", "bonds_broken": "1 Zn–O"}, "saddle": {"its_unstable_mode_moves_most": "H", "hydrogen": [{"nearest_O_Å": 1.495, "its_metals": "Zn at 1.65 Å (2 O)", "Bader_charge_e": -0.03}], "atoms_within_3.5_Å_of_the_moving_H_xyz": "H 0.00 0.00 0.00; O 0.96 -1.11 0.29; Zn -1.59 -0.41 -0.19; Zn 2.23 -0.38 -1.07; In -0.39 1.77 1.78; Zn -0.89 1.49 -1.91; O -0.32 -0.04 2.69; O -1.84 -1.86 1.05; Ga 0.68 -2.69 -0.79; Zn 1.81 -1.12 2.12; O 1.36 -1.74 -2.25; O 0.73 3.02 0.64; O -2.81 -0.97 -1.50; O 2.64 1.41 -1.64; Ga -1.87 -1.02 2.68; O 2.77 0.89 1.86", "imaginary_wavenumber_cm⁻¹": 1177}, "end": {"hydrogen_is": "a hydroxyl", "hydrogen": [{"nearest_O_Å": 0.976, "next_O_Å": 2.06, "between_those_O_Å": 2.85, "nearest_O's_metals": "Ga at 1.95 Å (4 O), Zn at 2.12 Å (4 O), Zn at 2.21 Å (5 O)", "Bader_charge_e": 0.61}], "trapped_electrons": {"of_the_highest_filled_level": "Zn with 2 O has 19% (and gains 0.74 e), Zn with 3 O has 11% (and gains 0.26 e), In with 4 O has 7% (and gains 0.25 e)", "closest_of_those_metals": "Zn–Zn at 2.52 Å, against 3.10 in the perfect film"}}, "end_over_the_start_eV": {"r²SCAN": 0.25, "HSE06": 0.2, "DD-PBE0": 0.21, "HISS": 0.34, "HSE06, relaxed": 0.19}, "barrier_eV": {"r²SCAN": 1.38, "HSE06": 1.48, "DD-PBE0": 1.51, "HISS": 1.68, "HSE06, relaxed": 1.47}, "barrier's_range_across_methods": {"eV": 0.31, "percent_of_their_mean": 20}, "zero-point_change_eV": -0.05, "rates": {"100 °C": {"prefactor_THz": 170.0, "log10_of_the_rate_per_second": {"r²SCAN": -4.3, "HSE06": -5.7, "DD-PBE0": -6.2, "HISS": -8.5, "HSE06, relaxed": -5.6}, "range_in_decades": 4.2, "H's_rate_over_D's": 3.0}, "250 °C": {"prefactor_THz": 78.0, "log10_of_the_rate_per_second": {"r²SCAN": 0.6, "HSE06": -0.3, "DD-PBE0": -0.7, "HISS": -2.3, "HSE06, relaxed": -0.3}, "range_in_decades": 3.0, "H's_rate_over_D's": 1.9}, "400 °C": {"prefactor_THz": 59.0, "log10_of_the_rate_per_second": {"r²SCAN": 3.5, "HSE06": 2.7, "DD-PBE0": 2.5, "HISS": 1.2, "HSE06, relaxed": 2.8}, "range_in_decades": 2.3, "H's_rate_over_D's": 1.7}}}, {"hop": "from H on metal to a hydroxyl", "saddles_on_the_way": 1, "H_moves_Å": [1.85], "film's_change": {"furthest_move": "O by 0.64 Å", "move_over_0.5_Å": "2 O", "bonds_broken": "2 Zn–O", "bonds_made": "1 Zn–O"}, "saddle": {"its_unstable_mode_moves_most": "H", "hydrogen": [{"nearest_O_Å": 1.334, "next_O_Å": 2.83, "between_those_O_Å": 2.96, "nearest_O's_metals": "In at 2.07 Å (4 O), In at 2.20 Å (6 O), In at 2.23 Å (6 O)", "its_metals": "Zn at 1.83 Å (3 O), Zn at 2.16 Å (3 O), In at 2.31 Å (4 O)", "Bader_charge_e": 0.05}], "atoms_within_3.5_Å_of_the_moving_H_xyz": "H 0.00 0.00 0.00; O 0.67 1.01 0.56; Zn -0.86 0.00 -1.62; Zn -1.05 -1.89 0.14; In -0.41 0.45 2.23; O 0.12 1.68 -2.27; O 0.89 -2.67 0.58; Zn 2.18 -1.86 -0.74; O -2.49 1.15 -1.28; In 0.49 2.94 -0.54; O 2.70 -0.11 -1.39; In 2.86 1.01 0.69; Zn -3.20 0.69 0.45; O -2.35 1.13 2.14; O -0.32 -1.38 3.06", "imaginary_wavenumber_cm⁻¹": 1376}, "end": {"hydrogen_is": "a hydroxyl", "hydrogen": [{"nearest_O_Å": 0.975, "next_O_Å": 2.32, "between_those_O_Å": 2.92, "nearest_O's_metals": "In at 2.15 Å (4 O), In at 2.21 Å (6 O), In at 2.24 Å (6 O)", "Bader_charge_e": 0.55}], "trapped_electrons": {"of_the_highest_filled_level": "Zn with 3 O has 18% (and gains 0.58 e), Zn with 3 O has 9% (and gains 0.27 e), In with 4 O has 9% (and gains 0.30 e)", "closest_of_those_metals": "Zn–Zn at 2.63 Å, against 3.10 in the perfect film"}}, "end_over_the_start_eV": {"r²SCAN": 0.88, "HSE06": 0.85, "DD-PBE0": 0.89, "HISS": 1.06, "HSE06, relaxed": 0.85}, "barrier_eV": {"r²SCAN": 1.4, "HSE06": 1.45, "DD-PBE0": 1.49, "HISS": 1.72, "HSE06, relaxed": 1.45}, "barrier's_range_across_methods": {"eV": 0.32, "percent_of_their_mean": 22}, "zero-point_change_eV": -0.07, "rates": {"100 °C": {"prefactor_THz": 630.0, "log10_of_the_rate_per_second": {"r²SCAN": -4.1, "HSE06": -4.8, "DD-PBE0": -5.4, "HISS": -8.5, "HSE06, relaxed": -4.7}, "range_in_decades": 4.4, "H's_rate_over_D's": 4.6}, "250 °C": {"prefactor_THz": 180.0, "log10_of_the_rate_per_second": {"r²SCAN": 0.8, "HSE06": 0.3, "DD-PBE0": -0.1, "HISS": -2.3, "HSE06, relaxed": 0.3}, "range_in_decades": 3.1, "H's_rate_over_D's": 2.3}, "400 °C": {"prefactor_THz": 110.0, "log10_of_the_rate_per_second": {"r²SCAN": 3.6, "HSE06": 3.2, "DD-PBE0": 2.9, "HISS": 1.2, "HSE06, relaxed": 3.2}, "range_in_decades": 2.4, "H's_rate_over_D's": 1.9}}}, {"hop": "H moves among the metals", "saddles_on_the_way": 2, "H_moves_Å": [3.16], "film's_change": {"furthest_move": "O by 1.13 Å", "move_over_0.5_Å": "3 O, 2 Zn and 1 Ga", "bonds_broken": "1 Ga–O and 3 Zn–O", "bonds_made": "1 In–O and 3 Zn–O"}, "saddle": {"its_unstable_mode_moves_most": "H", "hydrogen": [{"nearest_O_Å": 2.153, "its_metals": "Zn at 1.53 Å (3 O)", "Bader_charge_e": -0.32}], "atoms_within_3.5_Å_of_the_moving_H_xyz": "H 0.00 0.00 0.00; Zn -0.63 -0.19 1.39; O 1.83 -0.84 -0.76; Zn 2.19 0.60 0.60; O -2.48 -0.02 0.18; O -0.70 1.34 -2.00; O 1.04 0.79 2.24; Ga 1.01 -2.46 -0.29; Zn -0.71 2.65 -0.69; Zn -2.36 0.21 -1.88; Zn -2.40 -2.03 0.09; O -0.72 -3.14 -0.02; Zn 0.89 1.06 -2.97; O -1.36 -1.03 2.86", "imaginary_wavenumber_cm⁻¹": 352}, "end": {"hydrogen_is": "H on metal", "hydrogen": [{"nearest_O_Å": 2.346, "its_metals": "Ga at 1.61 Å (3 O), Zn at 1.63 Å (3 O)", "Bader_charge_e": -0.44}]}, "end_over_the_start_eV": {"r²SCAN": 1.23, "HSE06": 1.31, "DD-PBE0": 1.33, "HISS": 1.41, "HSE06, relaxed": 1.31}, "barrier_eV": {"r²SCAN": 1.88, "HSE06": 2.0, "DD-PBE0": 2.02, "HISS": 2.2, "HSE06, relaxed": 1.99}, "barrier's_range_across_methods": {"eV": 0.32, "percent_of_their_mean": 16}, "zero-point_change_eV": -0.04, "rates": {"100 °C": {"prefactor_THz": 86.0, "log10_of_the_rate_per_second": {"r²SCAN": -11.4, "HSE06": -13.0, "DD-PBE0": -13.4, "HISS": -15.8, "HSE06, relaxed": -13.0}, "range_in_decades": 4.4, "H's_rate_over_D's": 1.2}, "250 °C": {"prefactor_THz": 83.0, "log10_of_the_rate_per_second": {"r²SCAN": -4.2, "HSE06": -5.3, "DD-PBE0": -5.6, "HISS": -7.3, "HSE06, relaxed": -5.3}, "range_in_decades": 3.1, "H's_rate_over_D's": 1.2}, "400 °C": {"prefactor_THz": 84.0, "log10_of_the_rate_per_second": {"r²SCAN": -0.1, "HSE06": -1.0, "DD-PBE0": -1.2, "HISS": -2.6, "HSE06, relaxed": -1.0}, "range_in_decades": 2.4, "H's_rate_over_D's": 1.2}}}]}], "note_on_the_runs": "A run of rough relaxations has up to four, with the time of all and the steps of the longest.", "run_times": ["rough r²SCAN relaxations of a search, in our DFT code, 9 runs (156 atoms): 223 to 458 s each on 8 vCPUs (AMD EPYC).", "rough r²SCAN bands, with their saddles and descents, in our DFT code, 22 runs (156 atoms): 126 to 1,355 s each on 8 vCPUs (AMD EPYC).", "r²SCAN saddle search and single point, in our DFT code, 3 runs (156 atoms): 233 to 269 s each on 8 vCPUs (AMD EPYC).", "single points in HSE06, DD-PBE0, HISS, with the search for lower states, in our DFT code, 6 runs (156 atoms): 35 to 52 s each on one H200.", "HSE06 saddle search and single point, in our DFT code, 3 runs (156 atoms): 25 to 34 s each on one H200.", "r²SCAN relaxation and single point, in our DFT code, 4 runs (156 atoms): 180 to 192 s each on 8 vCPUs (AMD EPYC).", "HSE06 relaxation and single point, in our DFT code, 3 runs (156 atoms): 21 to 25 s each on one H200.", "the whole cell's rough r²SCAN force constants, by finite differences, in our DFT code, 4 runs (156 atoms): 155 to 188 s each on one H200."]}